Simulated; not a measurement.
{"film": "amorphous In–Sb oxide (In:Sb = 5:1)", "defect": "one H in an oxygen vacancy", "series": "Single H atoms in oxygen vacancies in amorphous In–Sb oxide (In:Sb = 5:1), from site to site", "method": "Plane-wave PAW DFT in our DFT code, at the one k-point (¼, ¼, ¼) and at the film's own fixed lattice. r²SCAN found the structures, with the middle of a smooth cutoff at 330 eV in the searches and then at 540 eV. HSE06, DD-PBE0 and HISS are single points at those structures, at 510 eV. DD-PBE0 has 1/ε∞ = 0.25 of exact exchange, by the film's calculated ε∞, and HISS is a double range-separated hybrid. An even number of electrons was relaxed without spin, and then tested for a lower magnetic state in r²SCAN, but in the hybrids only at saddles with a narrow gap. \"HSE06, relaxed\" is no single point, but has each structure converged again in HSE06. At each charge DFT relaxed starting structures about the site, and for a full shell that stayed there a learned potential proposed more. The lowest form at the site was taken, which needn't be the lowest in the cell. Where hops were searched, it then settled, step by step, into any lower minimum that it reaches with its electrons kept, either over less than 0.2 eV or, if that minimum is no hop away, by a way no higher than its lowest hop. Values are for the settled form unless they say otherwise. Only forms with the H on metal were searched, and a hydroxyl beside trapped electrons may lie lower, as one did by 1.1 eV in r²SCAN in a cell of amorphous SnO₂. Further electrons count as the defect's if a metal within 4.2 Å of the H has a good share of them, so their trap may be a new bond beside it. Some starts at −1 moved metals, an O or the H by 1 to 3 Å to make room for one, and how fast such a form arises is unknown. The learned potential followed up only the first round of those starts, and only where that gave a new or lower form. A hop moves an O or H by over 1.5 Å to another site, or changes what an H is bonded to. It keeps any trapped electrons at every minimum and saddle on its way, and in r²SCAN has a barrier back of at least 0.15 eV. Its barrier is r²SCAN's highest saddle over the start, with no zero-point energy or correction for images. Where it has several, those within 0.1 eV of that one were tested too, and some lower ones, as where its prefactor is large. Its rate adds the waiting time over any of them that lengthens the wait by a quarter or more in some method. An untested one may still be the slowest. A rate is along that one way, and counts no time in any minimum but the start. A hop's end may fall further. A single hop may be undone, so these aren't the activation energies of diffusion. Climbing-image nudged elastic bands (NEBs) ran towards the likeliest neighbouring minima. A saddle was sought at each hump, and any that converged was relaxed down both sides, until saddles, or NEBs with no hump, joined the two ends, or a few rounds had run. The lowest hops found are given, with each sort of end in turn. Rates are from harmonic transition-state theory with quantum modes and no thermal expansion, times Skodje and Truhlar's tunnelling factor for a parabolic barrier. A prefactor is one saddle's rate divided by exp(−barrier/kT), so it includes the zero-point energy, which the barrier leaves out. Every method's rate has r²SCAN's prefactor, in which any other mode within 15 cm⁻¹ of zero counts as 15. The modes are the whole cell's, at the lower cutoff. Structures and charges are r²SCAN's. A metal counts as bonded to O and to H within 2.65 and 2.45 Å for In and 2.55 and 2.25 Å for Sb. A bond to O is broken or made if it passes that by 0.15 Å on both sides. Coordinates are in Å from the O, the vacant site, the H or the middle of two H.", "film's_making": "The film is modelled by 6 cubic and periodic cells of 160 atoms, with no surface and no hydrogen of their own. They're fully oxidised (In at +3, Sb at +5), so no cation dopes them, and they have no carriers. A learned potential cooled each from a melt, at 30 K/ps from 1,900 to 700 K, at no pressure. Its cations began mixed at random, and cells so small can't show whether they would separate. 4 more of this film's cells were dropped for an O–O bond. r²SCAN relaxed the cells to zero pressure, though a cube keeps a shear stress, mostly of 1 to 2 GPa, and aged them: it put a vacancy (neutral, and +2) or a proton at each O, or a hydride beside each metal atom, relaxed, undid that and relaxed again, and kept forms that were over 0.04 eV lower with no O–O or metal–metal bond. A wider search can still find lower ones. A sputtered or ALD film isn't made so, and its structure may differ.", "known_errors": "A random sample of defects was repeated, across some tens of amorphous oxides of In or Sn with various other cations. At the same structures, 55 r²SCAN barriers differed in VASP by 0.04 eV (root mean square; 5% of their mean). Against the RPA at the same structures, 227 barriers differed by 14% of their mean in r²SCAN, 8% in HSE06, 7% in DD-PBE0 and 18% in HISS (root mean squares). On average r²SCAN's were 7% lower, and HISS's 7% higher. The following tests are of the same methods in amorphous In–Ga–Zn oxides, and not in this film. At 34 sites r²SCAN's search was repeated with twice the effort and another seed. Of their 50 lowest barriers, 37 stayed within 0.05 eV. The rest moved by a median of 24%, and three several-fold, mostly as the defect began in another form. At the full cutoff and with opposite finite differences, 12 hops' r²SCAN prefactors moved by 0.08 of a decade (root mean square; 20%), but the harmonic approximation itself wasn't tested. Converged again in cells eight times as large, in r²SCAN at the lower cutoff, 61 barriers moved by 0.10 eV (root mean square; 12% of their mean), and most where the defect rearranges the film widely. Nine more had saddles whose filled level lay over r²SCAN's conduction edge or within 0.3 eV of it, and at least four of those ionised. Even with their electrons kept at the defect, the nine fell by 25% on average (17% in HSE06 at those structures), and two by over 75%.", "lab_check": "Nothing that this method gives for defects in this film has been checked against measurements. Against six measured amorphous oxides with Sn or Mg, HSE06's gaps were on average 31% too narrow, and HISS's and DD-PBE0's 12 and 15% off (root mean squares). What follows is of the same method in oxides of In, Ga and Zn alone. We found no measured barrier or rate that is known to be this defect's, so these values are unchecked. Models of films' anneals and transistors' drift that were built on like calculations have missed their tests against measurements.", "cell": {"atoms": "In50 Sb10 O100", "side_Å": 12.76, "film's_density_g/cm³": 6.74}, "site": "cell 4, site 136 (In3Sb), an O that was chosen at random, apart from its cell's others", "charges": [{"charge": "+1", "start": {"vacant_O_site_in_the_perfect_film": {"its_metals_(and_how_many_O_each_has)": "Sb at 2.07 Å (6 O), In at 2.24 Å (6 O), In at 2.26 Å (5 O), In at 2.35 Å (6 O)", "Bader_charge_e": -1.32, "electron's_potential_energy_over_the_mean_at_O_eV": -0.46}, "hydrogen_is": "H on metal", "hydrogen": [{"nearest_O_Å": 2.395, "its_metals": "Sb at 1.75 Å (5 O), In at 2.23 Å (6 O)", "Bader_charge_e": -0.39}]}, "search": "53 relaxations at neighbouring places, 28 NEBs and 38 saddles", "hops": [{"hop": "from H on metal to a hydroxyl", "saddles_on_the_way": 1, "H_moves_Å": [1.99], "film's_change": {"furthest_move": "O by 0.55 Å", "move_over_0.5_Å": "1 O", "bonds_broken": "1 In–O"}, "saddle": {"its_unstable_mode_moves_most": "H", "hydrogen": [{"nearest_O_Å": 1.506, "its_metals": "Sb at 1.98 Å (5 O), In at 2.26 Å (6 O)", "Bader_charge_e": -0.03}], "atoms_within_3.5_Å_of_the_moving_H_xyz": "H 0.00 0.00 0.00; O -1.20 0.80 -0.42; Sb 1.29 -0.41 1.44; In 1.62 0.63 -1.45; O -0.08 0.75 2.34; O 0.72 -1.23 -2.25; In -0.59 2.34 1.13; O 0.49 2.60 -0.75; In -2.71 -0.57 -0.19; O 2.59 0.91 0.52; O 0.35 -1.78 2.48; O 2.35 -1.94 0.59; O -2.14 -2.01 1.22", "imaginary_wavenumber_cm⁻¹": 1181}, "end": {"hydrogen_is": "a hydroxyl", "hydrogen": [{"nearest_O_Å": 0.99, "next_O_Å": 1.83, "between_those_O_Å": 2.82, "nearest_O's_metals": "In at 2.08 Å (6 O), In at 2.31 Å (5 O), In at 2.55 Å (6 O)", "Bader_charge_e": 0.59}], "trapped_electrons": {"of_the_highest_filled_level": "Sb with 5 O has 22% (and gains 0.89 e)"}}, "end_over_the_start_eV": {"r²SCAN": -0.7, "HSE06": -0.84, "DD-PBE0": -0.82, "HISS": -0.72, "HSE06, relaxed": -0.88}, "barrier_eV": {"r²SCAN": 0.56, "HSE06": 0.63, "DD-PBE0": 0.64, "HISS": 0.87, "HSE06, relaxed": 0.62}, "barrier's_range_across_methods": {"eV": 0.31, "percent_of_their_mean": 46}, "zero-point_change_eV": -0.1, "rates": {"100 °C": {"prefactor_THz": 430.0, "log10_of_the_rate_per_second": {"r²SCAN": 7.0, "HSE06": 6.1, "DD-PBE0": 5.9, "HISS": 2.9, "HSE06, relaxed": 6.3}, "range_in_decades": 4.1, "H's_rate_over_D's": 3.8}, "250 °C": {"prefactor_THz": 130.0, "log10_of_the_rate_per_second": {"r²SCAN": 8.7, "HSE06": 8.1, "DD-PBE0": 7.9, "HISS": 5.8, "HSE06, relaxed": 8.2}, "range_in_decades": 2.9, "H's_rate_over_D's": 2.3}, "400 °C": {"prefactor_THz": 85.0, "log10_of_the_rate_per_second": {"r²SCAN": 9.7, "HSE06": 9.2, "DD-PBE0": 9.1, "HISS": 7.4, "HSE06, relaxed": 9.3}, "range_in_decades": 2.3, "H's_rate_over_D's": 1.9}}, "notes": ["At the end, in r²SCAN, the highest filled level lies over the conduction edge or within 0.3 eV of it, so in a larger cell the band may take its electrons."]}, {"hop": "from H on metal to a hydroxyl", "saddles_on_the_way": 1, "H_moves_Å": [2.08], "film's_change": {"furthest_move": "O by 0.63 Å", "move_over_0.5_Å": "2 O", "bonds_broken": "1 In–O"}, "saddle": {"its_unstable_mode_moves_most": "H", "hydrogen": [{"nearest_O_Å": 1.409, "next_O_Å": 2.57, "between_those_O_Å": 3.35, "nearest_O's_metals": "In at 2.23 Å (5 O), In at 2.24 Å (6 O), In at 2.33 Å (5 O)", "its_metals": "Sb at 2.07 Å (5 O), In at 2.21 Å (6 O)", "Bader_charge_e": 0.07}], "atoms_within_3.5_Å_of_the_moving_H_xyz": "H 0.00 0.00 0.00; O 0.00 -0.25 -1.39; Sb 0.80 0.34 1.87; In 1.19 1.60 -0.94; O 2.01 -1.11 1.14; O -1.87 1.93 -0.01; O 2.12 1.73 1.00; In -0.89 -2.24 -1.82; In 2.25 -1.82 -0.94; O 2.75 0.10 -1.44; O -0.64 1.51 2.65; In -3.13 0.38 0.31; O -0.10 -0.98 3.01; O -2.67 -1.48 -1.05; O -2.64 -1.06 1.76; O 0.07 3.48 -0.27", "imaginary_wavenumber_cm⁻¹": 1378}, "end": {"hydrogen_is": "a hydroxyl", "hydrogen": [{"nearest_O_Å": 0.985, "next_O_Å": 1.92, "between_those_O_Å": 2.83, "nearest_O's_metals": "In at 2.20 Å (5 O), In at 2.30 Å (5 O), In at 2.31 Å (6 O)", "Bader_charge_e": 0.6}], "trapped_electrons": {"of_the_highest_filled_level": "Sb with 5 O has 22% (and gains 0.91 e)"}}, "end_over_the_start_eV": {"r²SCAN": -0.6, "HSE06": -0.7, "DD-PBE0": -0.68, "HISS": -0.55, "HSE06, relaxed": -0.72}, "barrier_eV": {"r²SCAN": 0.84, "HSE06": 0.88, "DD-PBE0": 0.9, "HISS": 1.1, "HSE06, relaxed": 0.87}, "barrier's_range_across_methods": {"eV": 0.27, "percent_of_their_mean": 29}, "zero-point_change_eV": -0.11, "rates": {"100 °C": {"prefactor_THz": 1700.0, "log10_of_the_rate_per_second": {"r²SCAN": 3.9, "HSE06": 3.3, "DD-PBE0": 3.1, "HISS": 0.3, "HSE06, relaxed": 3.4}, "range_in_decades": 3.6, "H's_rate_over_D's": 6.0}, "250 °C": {"prefactor_THz": 330.0, "log10_of_the_rate_per_second": {"r²SCAN": 6.4, "HSE06": 6.0, "DD-PBE0": 5.9, "HISS": 3.9, "HSE06, relaxed": 6.1}, "range_in_decades": 2.6, "H's_rate_over_D's": 2.6}, "400 °C": {"prefactor_THz": 180.0, "log10_of_the_rate_per_second": {"r²SCAN": 8.0, "HSE06": 7.7, "DD-PBE0": 7.6, "HISS": 6.0, "HSE06, relaxed": 7.7}, "range_in_decades": 2.0, "H's_rate_over_D's": 2.0}}}, {"hop": "H moves among the metals", "saddles_on_the_way": 2, "H_moves_Å": [3.55], "film's_change": {"furthest_move": "O by 0.62 Å", "move_over_0.5_Å": "2 O", "bonds_broken": "2 In–O", "bonds_made": "3 In–O"}, "saddle": {"its_unstable_mode_moves_most": "H", "hydrogen": [{"nearest_O_Å": 2.173, "its_metals": "In at 1.82 Å (5 O), In at 2.43 Å (5 O)", "Bader_charge_e": -0.38}], "atoms_within_3.5_Å_of_the_moving_H_xyz": "H 0.00 0.00 0.00; In -1.35 -0.20 -1.21; O 1.16 1.14 1.44; O -1.21 -1.90 0.14; O 0.03 1.39 -1.85; In -0.26 -0.28 2.40; O 1.39 -1.48 1.52; Sb 2.46 -0.13 0.70; In 0.60 2.70 0.12; O -1.56 2.67 0.56; In 0.41 -3.13 0.55; O 3.13 1.12 -0.57; In 2.16 1.24 -2.42; O -1.07 -2.02 -2.61", "imaginary_wavenumber_cm⁻¹": 639}, "end": {"hydrogen_is": "H on metal", "hydrogen": [{"nearest_O_Å": 2.436, "its_metals": "In at 1.85 Å (5 O), In at 1.97 Å (5 O)", "Bader_charge_e": -0.4}]}, "end_over_the_start_eV": {"r²SCAN": 1.08, "HSE06": 1.08, "DD-PBE0": 1.08, "HISS": 1.17, "HSE06, relaxed": 1.01}, "barrier_eV": {"r²SCAN": 2.11, "HSE06": 2.06, "DD-PBE0": 2.07, "HISS": 2.2, "HSE06, relaxed": 2.01}, "barrier's_range_across_methods": {"eV": 0.18, "percent_of_their_mean": 9}, "zero-point_change_eV": -0.04, "rates": {"100 °C": {"prefactor_THz": 360.0, "log10_of_the_rate_per_second": {"r²SCAN": -13.9, "HSE06": -13.3, "DD-PBE0": -13.4, "HISS": -15.1, "HSE06, relaxed": -12.6}, "range_in_decades": 2.5, "H's_rate_over_D's": 2.2}, "250 °C": {"prefactor_THz": 270.0, "log10_of_the_rate_per_second": {"r²SCAN": -5.9, "HSE06": -5.4, "DD-PBE0": -5.5, "HISS": -6.7, "HSE06, relaxed": -5.0}, "range_in_decades": 1.8, "H's_rate_over_D's": 1.8}, "400 °C": {"prefactor_THz": 240.0, "log10_of_the_rate_per_second": {"r²SCAN": -1.4, "HSE06": -1.1, "DD-PBE0": -1.1, "HISS": -2.1, "HSE06, relaxed": -0.7}, "range_in_decades": 1.4, "H's_rate_over_D's": 1.6}}}]}], "note_on_the_runs": "A run of rough relaxations has up to four, with the time of all and the steps of the longest.", "run_times": ["rough r²SCAN relaxations of a search, in our DFT code, 18 runs (160 atoms): 632 to 3,129 s each on 4 vCPUs (AMD EPYC, AMD EPYC 9755, Intel Xeon).", "rough r²SCAN bands, with their saddles and descents, in our DFT code, 28 runs (160 atoms): 244 to 5,288 s each on 4 vCPUs (AMD EPYC, Intel Xeon).", "r²SCAN saddle search and single point, in our DFT code, 3 runs (160 atoms): 184 to 243 s each on 8 vCPUs (AMD EPYC, Intel Xeon).", "single points in HSE06, DD-PBE0, HISS, with the search for lower states, in our DFT code, 6 runs (160 atoms): 38 to 59 s each on one H100.", "HSE06 saddle search and single point, in our DFT code, 3 runs (160 atoms): 32 to 41 s each on one H100.", "r²SCAN relaxation and single point, in our DFT code, 3 runs (160 atoms): 137 to 198 s each on 8 vCPUs (AMD EPYC).", "HSE06 relaxation and single point, in our DFT code, 3 runs (160 atoms): 23 to 26 s each on one H100.", "the whole cell's rough r²SCAN force constants, by finite differences, in our DFT code, 4 runs (160 atoms): 179 to 205 s each on one H100."]}